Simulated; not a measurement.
{"formula": "Sb2P4O13", "space_group": "C2/c", "property": "effective masses", "method": {"name": "r²SCAN+rVV10 without spin–orbit coupling or phonons, as the bare bands' conductivity masses, averaged over each edge's carriers at 300 K", "program": "The DFT code and BoltzTraP2 26.3.1", "known_error": "In our tests against HSE06 with spin–orbit coupling, r²SCAN's mean masses were 8% off for the electrons of 12 semiconductors and 13% off for the holes of nine, which were mostly too light."}, "notes": ["The layers lie in the ab plane.", "A carrier's mass is the harmonic mean over directions.", "The distance to the next band is the least at one k-point, among the states within 0.1 eV of the edge.", "Spin–orbit coupling on its heavy atoms can change the masses markedly.", "Coordinates of k are in the reciprocal axes of the conventional cell.", "The remaining notes are on the crystal's structure and ground state.", "The gap in r²SCAN+rVV10 is typically 20 to 30% too narrow, by our tests."], "structure": {"cell": {"a": 11.96, "b": 6.713, "c": 13.45, "beta": 107.49}, "sites": [["Sb", "8f", 0.2016, 0.0108, 0.0728], ["P", "8f", 0.0136, 0.3759, 0.3621], ["P", "8f", 0.2266, 0.4905, 0.6612], ["O", "4e", 0, 0.2812, 0.25], ["O", "8f", 0.0042, 0.2162, 0.4343], ["O", "8f", 0.0929, 0.4712, 0.6601], ["O", "8f", 0.118, 0.484, 0.8893], ["O", "8f", 0.2009, -0.0037, 0.7241], ["O", "8f", 0.2442, 0.3245, 0.1034], ["O", "8f", 0.2513, 0.3088, 0.6053]], "relaxed_in": "r²SCAN+rVV10", "starting_structure": "a guess, made by putting other elements into another crystal's structure, and relaxing or resizing it with learned potentials"}, "values": {"electron_mass_mₑ": 1.7, "electron_masses_by_direction_mₑ": {"at 2° from c": 0.88, "along b": 1.7, "at 2° from the normal to the bc plane": 13}, "electron_mass_within_layers_mₑ": 2.7, "electron_density_of_states_mass_mₑ": 3.9, "effective_density_of_conduction_states_at_300_K_per_cm3": 2e+20, "conduction_bottom_at": "near k = (0, 0.59, 0)", "distance_to_the_next_conduction_band_eV": 0.03, "hole_mass_mₑ": 2.9, "hole_masses_by_direction_mₑ": {"along b": 1.4, "at 8° from a": 4.6, "at 8° from the normal to the ab plane": 18}, "hole_mass_within_layers_mₑ": 2.1, "hole_density_of_states_mass_mₑ": 6.7, "effective_density_of_valence_states_at_300_K_per_cm3": 4.3e+20, "valence_top_at": "near k = (0, 0.4, 0.01)", "distance_to_the_next_valence_band_eV": 0.0}, "ground_state": {"method": "r²SCAN+rVV10", "program": "dft", "energy_above_hull_meV_per_atom": 0, "magnetic_order": "none"}, "run_times": {"this_property": ["r²SCAN+rVV10 single point with band energies, 7 runs (38 atoms, 24 k-points): from 10 s (bands at 1 k-point) to 85 s (bands at 320 k-points) on 16 vCPUs (AMD EPYC), summing to 4.8 min.", "BoltzTraP2, band interpolation and Boltzmann transport (38 atoms, 8 bands, 705 irreducible k-points): 24 s on 4 vCPUs (AMD EPYC).", "Together these used 78 vCPU-minutes."]}}